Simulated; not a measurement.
{"material": "F-43m GaAs(110) on Pnma SrTa₂O₆(100)", "family": "junctions of semiconductors and insulators", "design": {"substrate": "SrTa2O6", "film": "GaAs", "fit": 1}, "method": "One abrupt interface between two stoichiometric slabs in vacuum, at 0 K, with the film strained to the substrate. Indices are on the axes of each space group's standard setting. Each crystal was relaxed beforehand in r²SCAN+rVV10 in VASP. The learned potential PET-MAD ranked its faces and endings, and with D3 chose the arrangement, and but for magnetic metals and some other magnets set the film's thinning and inner displacements and each slab's far face, which DFT holds as they are. r²SCAN+rVV10 in our DFT code (PAW, 480 eV, dipole correction) relaxed up to 6 Å on each side of the interface, and the same atoms of each slab alone, for up to three pairs of endings. The values are those of the pair with the highest work of separation less the cost of its two cuts, which is the potential's less what the bare slabs gain in DFT. Band edges are those of the unstrained bulk crystals in HSE06, plus any spin–orbit shift from r²SCAN in VASP, lined up by the atoms' potentials in each slab's middle, and followed to the interface along any field there.", "check_against_measurements": {"summary": "The valence offsets were compared with published measurements on 103 pairs, whatever face was measured, and the conduction offsets on 40, many of them derived from measured gaps. They were 0.91 and 0.93 eV off (root mean square). Half of the valence offsets were within 0.38 eV, but 19 missed by over 1 eV, and the worst by 3.9 eV. Sorted afterwards, those with a face that is said to be made neutral by a partly filled plane, or with a warning of a field, did no better than predicting no change, and those with a gap of over 6 eV were about 1.2 eV off. The work and the dipole are unchecked. About a fifth of the library was added after this comparison: most of its magnets, ordered alloys and semimetals, every crystal of over 24 atoms, and those with Pr, Nd or a noble gas.", "properties": {"valence offset": {"bar": "missed, with a mean error in a change of 0.92 eV, against a bar of 0.35 and 1.76 for predicting no change", "least_change_taken_as_resolved": "0.95 eV"}, "conduction offset": {"bar": "missed, with a mean error in a change of 0.70 eV, against a bar of 0.35 and 1.42 for predicting no change", "least_change_taken_as_resolved": "0.95 eV"}}}, "known_limit": "Our DFT code often warns that a k-mesh, which is shifted off Γ, lacks the crystal's symmetry. For 107 bulk crystals with that warning, the HSE06 gaps were within 0.1 eV of VASP's. Its effect on the slabs is untested.", "warnings": ["Only those faces of SrTa₂O₆ that have small cells were tried, so it may have one of lower energy.", "Nothing tests how far the two crystals would react in time, or whether this interface could be grown. Other faces, endings or oxygen contents can give very different values."], "substrate": {"formula": "SrTa2O6", "space_group": "Pnma", "lattice_lengths_A": [11.004, 7.622, 5.608], "face": "(100)", "cells_in_the_ending": 1, "outer_planes_before_relaxing": "SrO₂, Ta₂O₂ at 1.3 Å, O₂ at 2.1 Å, O₂ at 2.9 Å", "on_the_relaxed_bare_face": "each element's outermost atom lies at a depth of 0.0 Å for O, 0.4 Å for Sr and 1.6 Å for Ta", "hse06_gap_eV": 4.8, "r2scan_rvv10_gap_without_spin_orbit_coupling_eV": 3.81, "spin_orbit_coupling_included": true, "bare_ionisation_energy_eV": 7.84, "bare_electron_affinity_eV": 3.04}, "film": {"formula": "GaAs", "space_group": "F-43m", "lattice_lengths_A": [5.65, 5.65, 5.65], "face": "(110)", "cells_in_the_ending": 1, "outer_planes_before_relaxing": "GaAs, GaAs at 2.0 Å", "on_the_relaxed_bare_face": "each element's outermost atom lies at a depth of 0.0 Å for As and 0.7 Å for Ga", "note": "The lattice lengths are the unstrained crystal's, and the bare levels the strained film's.", "hse06_gap_eV": 1.31, "r2scan_rvv10_gap_without_spin_orbit_coupling_eV": 1.02, "spin_orbit_coupling_included": true, "bare_ionisation_energy_eV": 5.1, "bare_electron_affinity_eV": 3.8}, "fit": "2 cells of GaAs(110) on 1 of SrTa₂O₆(100), with [001] along [001], in 42.7 Å² and 120 atoms; the film is strained by −0.7% and −4.6% in the plane and +1.2% along its normal", "values": {"valence_offset_eV": 4.4, "conduction_offset_eV": 0.91, "work_of_separation_J_per_m2": 0.94, "shortest_distance_across_A": 2.03, "interface_dipole_eV": 1.67, "alignment": "staggered (type II), with the lower conduction edge in SrTa₂O₆ and the higher valence edge in GaAs"}, "standard_errors": {}, "definitions": {"valence_offset_eV": "The film's valence edge less the substrate's.", "conduction_offset_eV": "The film's conduction edge less the substrate's.", "work_of_separation_J_per_m2": "The energy to part the interface into two relaxed slabs, with the film still strained.", "shortest_distance_across_A": "The shortest distance between an atom of the substrate and one of the film.", "interface_dipole_eV": "How far joining raises the film's levels against the substrate's, from where a common vacuum level puts them."}, "search": ["the learned potential PET-MAD, with D3's dispersion, relaxed 32 placings, and has a work of separation of 1.00 J/m² for this one", "SrTa₂O₆ ends, before relaxing and in one cell of its face, in SrO₂, Ta₂O₂ at 1.3 Å, O₂ at 2.1 Å, O₂ at 2.9 Å", "GaAs ends, before relaxing and in one cell of its face, in GaAs, GaAs at 2.0 Å"], "other_endings": [], "bonding": "shortest distance across 2.03 Å (Ga–O, the film's atom first); contacts within 1.17 times their covalent radii and 0.7 Å of both atoms' shortest: Ga–O 4.7 per nm² at 2.03 Å, As–Sr 2.3 per nm² at 2.95 Å", "structure": {"cell_A": [[5.608, 0.0, 0.0], [0.0, 7.622, 0.0], [0.0, 0.0, 60.48]], "symbols": "O O Sr O Ta Ta O O O O O O Ta Ta O Sr O O O O Sr O Ta Ta O O O O O O Ta Ta O Sr O O O O Sr O Ta Ta O O O O O O Ta Ta O Sr O O O O Sr O Ta Ta O O O O O O Ta Ta O Sr O O Ga As Ga As Ga As Ga As Ga As Ga As Ga As Ga As Ga As Ga As Ga As Ga As Ga As Ga As Ga As Ga As Ga As Ga As Ga As Ga As Ga As Ga As Ga As Ga As", "substrate_atoms": 72, "positions_from_the_learned_potential_A": [[3.25, 0.17, 7.33], [3.26, 3.65, 7.33], [4.84, 1.91, 7.72], [1.99, 5.72, 8.78], [2.43, 7.59, 8.92], [2.44, 3.85, 8.92], [2.75, 1.91, 9.29], [0.53, 3.45, 9.3], [0.52, 0.36, 9.3], [3.59, 4.26, 10.4], [3.59, 7.18, 10.4], [0.25, 5.72, 11.05], [5.37, 0.01, 11.06], [5.37, 3.79, 11.06], [4.87, 1.91, 11.23], [2.58, 5.72, 12.26], [1.22, 0.27, 12.36], [1.22, 3.55, 12.36], [4.38, 7.36, 12.9], [4.38, 4.08, 12.9], [3.02, 1.91, 13.07], [0.79, 5.72, 14.06], [0.21, 7.59, 14.2], [0.21, 3.84, 14.2], [5.43, 1.91, 14.25], [2.02, 3.43, 14.97], [2.02, 0.38, 14.97], [4.83, 4.19, 15.79], [4.83, 7.24, 15.79], [2.62, 5.72, 16.52], [3.02, 0.03, 16.57], [3.02, 3.78, 16.57], [3.59, 1.91, 16.7], [0.21, 5.72, 17.7], [1.58, 0.26, 17.87], [1.58, 3.55, 17.87], [4.03, 7.36, 18.4], [4.03, 4.08, 18.4], [5.39, 1.91, 18.57], [2.01, 5.72, 19.56], [2.59, 7.59, 19.7], [2.59, 3.84, 19.7], [2.99, 1.91, 19.75], [0.78, 3.43, 20.47], [0.78, 0.38, 20.47], [3.59, 4.19, 21.29], [3.59, 7.24, 21.29], [0.18, 5.72, 22.02], [5.4, 0.03, 22.07], [5.4, 3.78, 22.07], [4.82, 1.91, 22.21], [2.59, 5.72, 23.2], [1.22, 0.26, 23.37], [1.22, 3.55, 23.37], [4.38, 7.35, 23.94], [4.38, 4.08, 23.94], [3.02, 1.9, 23.99], [0.78, 5.72, 25.07], [0.22, 7.6, 25.19], [0.22, 3.83, 25.19], [5.44, 1.9, 25.22], [2.06, 3.42, 25.91], [2.06, 0.38, 25.91], [5.01, 4.15, 26.92], [5.01, 7.27, 26.92], [2.85, 5.71, 27.26], [3.14, 0.05, 27.41], [3.14, 3.75, 27.41], [3.62, 1.9, 27.5], [0.64, 5.71, 28.55], [2.12, 0.04, 28.98], [2.12, 3.76, 28.98], [0.35, 5.68, 52.44], [1.58, 3.78, 53.15], [2.72, 3.78, 50.96], [4.18, 5.69, 50.83], [5.56, 5.69, 48.82], [1.41, 3.78, 48.86], [2.74, 3.79, 46.82], [4.19, 5.69, 46.82], [5.54, 5.69, 44.79], [1.38, 3.79, 44.79], [2.74, 3.79, 42.77], [4.19, 5.69, 42.77], [5.54, 5.69, 40.75], [1.38, 3.79, 40.75], [2.74, 3.79, 38.73], [4.19, 5.69, 38.73], [5.54, 5.69, 36.71], [1.38, 3.79, 36.71], [2.74, 3.8, 34.66], [4.2, 5.7, 34.69], [5.55, 5.7, 32.64], [1.37, 3.77, 32.67], [2.93, 3.66, 30.79], [4.18, 5.7, 30.68], [0.35, 1.87, 52.44], [1.58, 7.59, 53.15], [2.72, 7.59, 50.96], [4.18, 1.88, 50.83], [5.56, 1.88, 48.82], [1.41, 7.6, 48.86], [2.74, 7.6, 46.82], [4.19, 1.88, 46.82], [5.54, 1.88, 44.79], [1.38, 7.6, 44.79], [2.74, 7.6, 42.77], [4.19, 1.88, 42.77], [5.54, 1.88, 40.75], [1.38, 7.6, 40.75], [2.74, 7.6, 38.73], [4.19, 1.88, 38.73], [5.54, 1.88, 36.71], [1.38, 7.6, 36.71], [2.74, 7.59, 34.66], [4.18, 1.89, 34.72], [5.49, 1.89, 32.67], [1.36, 0.01, 32.67], [2.93, 0.12, 30.79], [4.5, 1.89, 30.49]], "relaxed_positions_A": [[3.25, 0.17, 7.33], [3.26, 3.65, 7.33], [4.84, 1.91, 7.72], [1.99, 5.72, 8.78], [2.43, 7.59, 8.92], [2.44, 3.85, 8.92], [2.75, 1.91, 9.29], [0.53, 3.45, 9.3], [0.52, 0.36, 9.3], [3.59, 4.26, 10.4], [3.59, 7.18, 10.4], [0.25, 5.72, 11.05], [5.37, 0.01, 11.06], [5.37, 3.79, 11.06], [4.87, 1.91, 11.23], [2.58, 5.72, 12.26], [1.22, 0.27, 12.36], [1.22, 3.55, 12.36], [4.38, 7.36, 12.9], [4.38, 4.08, 12.9], [3.02, 1.91, 13.07], [0.79, 5.72, 14.06], [0.21, 7.59, 14.2], [0.21, 3.84, 14.2], [5.43, 1.91, 14.25], [2.02, 3.43, 14.97], [2.02, 0.38, 14.97], [4.83, 4.19, 15.79], [4.83, 7.24, 15.79], [2.62, 5.72, 16.52], [3.02, 0.03, 16.57], [3.02, 3.78, 16.57], [3.59, 1.91, 16.7], [0.21, 5.72, 17.7], [1.58, 0.26, 17.87], [1.58, 3.55, 17.87], [4.03, 7.36, 18.4], [4.03, 4.08, 18.4], [5.39, 1.91, 18.57], [2.01, 5.72, 19.56], [2.59, 7.59, 19.7], [2.59, 3.84, 19.7], [2.99, 1.91, 19.75], [0.78, 3.43, 20.47], [0.78, 0.38, 20.47], [3.59, 4.19, 21.29], [3.59, 7.24, 21.29], [0.18, 5.72, 22.02], [5.4, 0.03, 22.07], [5.4, 3.78, 22.07], [4.82, 1.91, 22.21], [2.59, 5.72, 23.2], [1.22, 0.26, 23.37], [1.22, 3.55, 23.37], [4.39, 7.35, 23.91], [4.39, 4.08, 23.91], [3.03, 1.91, 24.03], [0.77, 5.72, 25.05], [0.22, 7.6, 25.21], [0.22, 3.83, 25.21], [5.42, 1.9, 25.22], [2.05, 3.43, 25.9], [2.05, 0.38, 25.9], [5.0, 4.17, 26.9], [5.0, 7.26, 26.9], [2.81, 5.71, 27.24], [3.12, 0.05, 27.42], [3.12, 3.76, 27.42], [3.61, 1.9, 27.45], [0.65, 5.71, 28.6], [2.09, 0.07, 28.96], [2.08, 3.73, 28.96], [0.34, 5.69, 52.44], [1.57, 3.79, 53.15], [2.71, 3.79, 50.96], [4.17, 5.7, 50.83], [5.55, 5.7, 48.81], [1.4, 3.79, 48.86], [2.73, 3.79, 46.81], [4.18, 5.7, 46.81], [5.53, 5.7, 44.79], [1.37, 3.8, 44.79], [2.73, 3.79, 42.77], [4.18, 5.7, 42.77], [5.53, 5.7, 40.75], [1.37, 3.8, 40.75], [2.73, 3.79, 38.73], [4.18, 5.7, 38.73], [5.53, 5.7, 36.7], [1.37, 3.8, 36.7], [2.72, 3.81, 34.68], [4.2, 5.7, 34.67], [5.53, 5.7, 32.62], [1.35, 3.76, 32.66], [2.91, 3.64, 30.81], [4.12, 5.7, 30.64], [0.34, 1.88, 52.44], [1.57, 7.6, 53.15], [2.71, 7.6, 50.96], [4.17, 1.88, 50.83], [5.55, 1.89, 48.81], [1.4, 7.6, 48.86], [2.73, 7.61, 46.81], [4.18, 1.89, 46.81], [5.53, 1.89, 44.79], [1.37, 7.61, 44.79], [2.73, 7.61, 42.77], [4.18, 1.89, 42.77], [5.53, 1.89, 40.75], [1.37, 7.61, 40.75], [2.73, 7.61, 38.73], [4.18, 1.89, 38.73], [5.53, 1.89, 36.7], [1.37, 7.61, 36.7], [2.72, 7.59, 34.68], [4.16, 1.89, 34.7], [5.46, 1.89, 32.66], [1.35, 0.01, 32.66], [2.91, 0.15, 30.82], [4.5, 1.89, 30.46]], "largest_force_eV_per_A": 0.014}, "run_times": ["structure search with the learned potential PET-MAD and D3 (120 atoms): 215 s on 16 vCPUs (Intel Xeon).", "r²SCAN+rVV10 potentials and edges of a bulk crystal in our DFT code, 2 runs (2 to 36 atoms): 9 to 10 s each on 16 vCPUs (AMD EPYC, Intel Xeon).", "HSE06 band edges of a bulk crystal in our DFT code (36 atoms): 20 s on 60 vCPUs (AMD EPYC).", "HSE06 band edges of a bulk crystal in our DFT code (2 atoms): 11 s on 16 vCPUs (Intel Xeon).", "r²SCAN+rVV10 relaxation of a slab in our DFT code, 3 runs (48 to 120 atoms): 48 to 269 s each on 16 vCPUs (AMD EPYC).", "r²SCAN+rVV10 single point of a slab in our DFT code, 3 runs (48 to 120 atoms): 41 to 205 s each on 16 vCPUs (AMD EPYC, Intel Xeon)."]}